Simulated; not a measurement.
{"reaction": "Zn(C2H5)2 + OH → Zn(C2H4)(C2H5) + H2O", "what": "Abstraction in the gas: OH takes H from C.", "about": "One reaction of two uncharged molecules in the gas. The first is a precursor for atomic layer or chemical vapour deposition, a fragment of one or the product of its earlier exchanges, and the other a co-reactant, etchant, by-product or radical that it may meet. Such reactions run where doses overlap, and are only analogues of those on a surface. The reaction was listed by rule, so the same pair may react faster in another way, and its molecules may never have been made. Each is taken as a monomer, though some, such as BH3 and many of Al's, dimerise. Formulas show which atoms are joined, and no multiple bonds.", "method": {"program": "PySCF 2.15.1, in Gaussian basis sets with density fitting. Elements beyond Kr have scalar-relativistic core potentials, and lighter ones no relativity.", "search": "The learned potential OrbMol-v2 searched each molecule's shapes, conformers and spins. It sought the path from random guesses with the bonds half made, and by drawing the free molecules together, and followed each saddle down on both sides. Isomers of one complex are taken to interconvert freely.", "structures": "The lowest few forms of each molecule and the lowest path's saddles were relaxed in ωB97X-D3(BJ), in def2-TZVP with def2-SVP on C and H. So were that path's intermediates, and the reactants' complex and the deepest one where the potential binds them by over 34 kJ/mol, in one whole spin. That functional also gave the harmonic vibrations (by finite differences), the dipoles, the Mayer bond orders and the Hirshfeld charges, whose free atoms are spherical, spin-restricted Hartree–Fock ones.", "energies": "Single points on those structures in def2-TZVPD, with no counterpoise correction. ωB97M-V is the main method, and each molecule has the spin that is lowest in it. Open shells are unrestricted, and so is a singlet saddle, pair's complex or molecule with a partly filled d shell, where ωB97X-D3(BJ) finds that lower. Those states were tested for stability only in that functional, from which the others start. The d⁰ molecules of Cr, Ru and Os were tested too, unless a doubt says otherwise, but are taken as open shells only where all four functionals prefer that by 8 kJ/mol or more, since exact exchange favours it. Other singlet molecules are restricted and untested. r²SCAN has no exact exchange, and usually puts barriers too low. Spin–orbit coupling is left out, but for the levels of free O, OH and halogen atoms, which are from separate first-order PBE0 runs in our DFT code.", "CCSD(T)": "On restricted Hartree–Fock orbitals with a frozen core, in def2-TZVPP, plus MP2's change on going to def2-QZVPP. It isn't extrapolated to a complete basis. Transition metals' outer s and p shells, and the d shells of Ga to Br and In to I, are correlated in these valence bases with no counterpoise correction, which overbinds their saddles and complexes (by up to 26 kJ/mol, or 39%, in a few tests in MP2).", "thermal_terms": "Ideal gases at 1 bar, of rigid rotors with unscaled harmonic vibrations, each in one conformer. The entropy of modes under about 100 cm⁻¹ is damped by Grimme's formula. All the methods share these terms.", "rates": "Transition-state theory from the free reactants over each saddle, with Eckart's tunnelling. That is in series with their meeting, as hard spheres 5 Å across, and with the products' parting, by detailed balance with such a meeting (or for a single product, with its falling apart at kT/h). They're forward rates, in the limit of high pressure, with any complex in a steady state. An error of 10 kJ/mol changes one eightfold at 300 °C. The shared entropies' error can be tenfold too, and isn't in the spread."}, "known_errors": ["Against measurements on small molecules, ωB97M-V missed three of our five marks. Its reaction enthalpies are off by 7 kJ/mol on average (8%) in 27 cases with no transition metal, which passed, and by 20 (24%) in 14 with one, which missed. Its 16 rates of abstraction are off threefold on average, which passed. Its 12 other rates are off twentyfold, and their changes between like cases by 106%, which missed. The worst are its only two of transition metals: Ti(NMe2)4 with NH3 is ten million times too slow, for no known reason, and Fe(CO)4 with H2, which changes spin, 20,000 times too fast. Its 20 activation energies are off by 7 kJ/mol (42%), which missed. In that order CCSD(T), which lacks that Ti case, is off by 6%, 16%, elevenfold, eightfold and 21%. Four more cases have no calculated rate. Nearly all the rates are of silanes and germanes, and none is of Mo, W, Ru, Rh or Ir, nor of an exchange between centres, a silylation, an addition to an oxo or a transfer of O.", "In 47 random cases with a rate, most of them small, a separate search from other random starts gave one over ten times higher in 1 (2%), by 300,000 times, and over ten times lower in 2.", "DFT refines only the potential's lowest saddle for a stage, unless that fails. "], "molecules": {"Zn(C2H5)2": {"spin": "singlet", "reacting_bonds": ["C–H 1.10 Å, order 0.98"], "charges_e": ["Zn +0.48", "C -0.14"], "dipole_D": 0.13, "symmetry_number": 2}, "OH": {"spin": "doublet", "dipole_D": 1.75, "symmetry_number": 1}, "Zn(C2H4)(C2H5)": {"spin": "doublet", "charges_e": ["Zn +0.46"], "dipole_D": 0.28, "symmetry_number": 1}, "H2O": {"spin": "singlet", "reacting_bonds": ["O–H 0.96 Å, order 1.00"], "dipole_D": 2.05, "symmetry_number": 2}}, "reaction_enthalpy_at_298_K_kJ_mol": {"ωB97M-V": -100.8, "PW6B95-D3(BJ)": -104.7, "PBE0-D3(BJ)": -103.2, "r²SCAN-D4": -110.7, "CCSD(T)": -104.9, "range": "9.9 kJ/mol, 9% of their mean size", "signs": "agree"}, "of_which_zero_point_kJ_mol": -4.0, "reaction_entropy_at_298_K_J_mol_K": 7.8, "ωB97M-V_reaction_free_energy_at_1_bar_kJ_mol": {"100 °C": -103.8, "200 °C": -104.8, "300 °C": -105.9, "400 °C": -107.0}, "paths": [{"whole_spin": "doublet", "tries": 224, "path": "The lowest found. A lower one may exist.", "stages": [{"saddle_between": "the reactants' complex and the products' complex, by descents on the potential, whose saddle is like this one", "imaginary_mode_cm-1": "1286i", "enthalpy_over_the_free_reactants_at_298_K_kJ_mol": {"ωB97M-V": -92.1, "PW6B95-D3(BJ)": -99.0, "PBE0-D3(BJ)": -102.6, "r²SCAN-D4": -117.9, "CCSD(T)": -88.8, "range": "29.1 kJ/mol, 29% of their mean size", "signs": "agree"}, "of_which_zero_point_kJ_mol": -5.8, "entropy_at_298_K_J_mol_K": -143.7, "parting": ["C–H 1.37 Å, order 0.57"], "forming": ["O–H 1.26 Å, order 0.40"], "other_bonds_between_the_two": ["Zn–O 1.97 Å, order 0.52"], "charge_on_the_first_reactants_atoms_e": 0.18, "spin_on_them": 0.89, "structure_Å": "Zn 0.00 0.00 0.00; C -1.52 1.08 1.18; H -2.28 1.14 0.39; H -0.98 2.02 1.35; C -1.76 0.21 2.30; H -1.44 0.56 3.29; H -2.70 -0.35 2.32; H -0.82 -0.77 2.08; C 0.75 0.29 -1.80; H 0.64 -0.64 -2.38; H 1.84 0.43 -1.69; C 0.13 1.47 -2.55; H -0.95 1.34 -2.70; H 0.58 1.61 -3.56; H 0.26 2.42 -2.01; O 0.18 -1.27 1.49; H 0.27 -2.22 1.44"}], "lowest_complexes_found": [{"what": "the reactants' complex", "enthalpy_over_the_free_reactants_at_298_K_kJ_mol": {"ωB97M-V": -169.5, "PW6B95-D3(BJ)": -172.4, "PBE0-D3(BJ)": -169.4, "r²SCAN-D4": -189.3, "range": "19.9 kJ/mol, 11% of their mean size", "signs": "agree"}, "entropy_at_298_K_J_mol_K": -118.7, "parting": ["C–H 1.10 Å, order 0.96"], "forming": ["O–H 2.78 Å, order 0.00"], "other_bonds_between_the_two": ["Zn–O 1.80 Å, order 0.94"], "charge_on_the_first_reactants_atoms_e": 0.35, "spin_on_them": 0.99}]}], "rates": {"°C": [100, 200, 300, 400], "log10_rate_constant_cm3_per_molecule_and_s": {"ωB97M-V": [-9.2, -9.2, -9.2, -9.1], "PW6B95-D3(BJ)": [-9.2, -9.2, -9.2, -9.1], "PBE0-D3(BJ)": [-9.2, -9.2, -9.2, -9.1], "r²SCAN-D4": [-9.2, -9.2, -9.2, -9.1], "CCSD(T)": [-9.2, -9.2, -9.2, -9.1], "range": [0.0, 0.0, 0.0, 0.0]}, "ωB97M-V_log10_chance_per_collision": [0.0, 0.0, 0.0, 0.0], "ωB97M-V_limited_at_300_°C_by": "the reactants' meeting, so this is only a ceiling, and the need to line up can make the real rate far lower", "ωB97M-V_tunnelling_factor_at_the_highest_saddle": [1.0, 1.0, 1.0, 1.0]}, "doubts": ["Some of these results are doubtful; see the notes after them."], "notes_on_the_results": {"doubts": ["Its highest saddle lies below the free reactants in electronic energy, where transition-state theory overstates the rate. No barrier was sought on the way into the complex before it."]}, "run_times": ["search over shapes, conformers and spins, with the learned potential OrbMol-v2, 4 runs (2 to 15 atoms): 9 to 35 s each on 4 vCPUs (AMD EPYC, Intel Xeon).", "ωB97X-D3(BJ) relaxations and vibrations, and single points in four functionals, in PySCF (15 atoms): 303 s on 8 vCPUs (AMD EPYC).", "ωB97X-D3(BJ) relaxations and vibrations, and single points in four functionals, in PySCF, 3 runs (2 to 14 atoms): 7 to 999 s each on 4 vCPUs (AMD EPYC, Intel Xeon).", "search for a reaction's path, with the learned potential OrbMol-v2, 2 runs (17 atoms): 358 to 524 s each on 16 vCPUs (AMD EPYC, Intel Xeon).", "ωB97X-D3(BJ) saddle search and vibrations, and single points in four functionals, in PySCF (17 atoms): 919 s on 8 vCPUs (Intel Xeon).", "ωB97X-D3(BJ) relaxation of a complex, its vibrations, and single points in four functionals, in PySCF (17 atoms): 980 s on 8 vCPUs (AMD EPYC).", "CCSD(T) in a triple-zeta basis, and MP2 in that and a quadruple-zeta one, in PySCF, 2 runs (14 to 17 atoms): 4,514 to 11,541 s each on 32 vCPUs (AMD EPYC).", "CCSD(T) in a triple-zeta basis, and MP2 in that and a quadruple-zeta one, in PySCF (15 atoms): 1,568 s on 16 vCPUs (AMD EPYC).", "CCSD(T) in a triple-zeta basis, and MP2 in that and a quadruple-zeta one, in PySCF, 2 runs (2 to 3 atoms): 5 s each on 4 vCPUs (AMD EPYC)."]}